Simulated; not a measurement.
{"property": "local vibrational modes of a defect", "host": "Hf₀.₅Zr₀.₅O₂ in hafnia's polar orthorhombic form, with Hf and Zr in alternate (001) planes", "formula": "HfZrO4", "defect": "Y on a site of Zr paired with an interstitial H", "symbol": "Y_Zr–H_i", "charge": "-2", "space_group_of_the_host": "Pc", "series": ["Local modes of an interstitial H paired with another defect, in Hf₀.₅Zr₀.₅O₂ in hafnia's polar orthorhombic form, with Hf and Zr in alternate (001) planes", "Local modes of Y_Zr–H_i in Hf₀.₅Zr₀.₅O₂ in hafnia's polar orthorhombic form, with Hf and Zr in alternate (001) planes, by charge", "Local modes of Y_Zr–H_i(-2) across hosts"], "method": "Every value is calculated by DFT, and not measured, in the plane-wave PAW program VASP 6.6.1, and is in the meta-GGA r²SCAN unless it's under another method's name. The cell has 144 sites, on the lattice of r²SCAN in our DFT code, with one mean-value k-point, a cutoff of 500 eV and the PAW files H_GW, Hf_sv_GW, O_GW_new, Y_sv and Zr_sv_GW. Its charge has a uniform background, and its forces no correction for that. Each run began with a rough one in PBEsol, from neutral atoms, whose mismatch in charge can set off a BRMIX warning there. The form and spin that it starts from were the lowest at this charge in HSE06, in a search of many sites, shapes and spins in our DFT code, on an earlier build, in which this charge is stable for some Fermi levels. That leaves out states whose carrier spreads into the host's bands. Such a search misses a lower form in about 4% of cases. r²SCAN relaxed that start, and moved the light atom (H#1) by ±0.02 Å along three axes. The other force constants began as the perfect supercell's in r²SCAN, with guessed springs for new bonds. Those that a local mode needs were then calculated, by further moves along it, until at least 95% of it lay along calculated moves. That analysis is by our own code. To compare methods, r²SCAN, the screened hybrid HSE06 and the GGAs PBEsol and RPBE were each set to relax the defect in a cell of 96 sites with one k-point, and to move it there along the highest of those modes, up to three (only the highest of a degenerate set), allowing for a small change in their shape. All keep that one lattice. Each method's own would change its values. There is no dispersion term, spin–orbit coupling, temperature or zero-point expansion of the lattice.", "lab_check": "For modes of H, r²SCAN passed a check against 43 measured lines, mostly stretches, in Si, Ge, III–V and II–VI compounds and oxides. Taking the anharmonic fundamental where one is given, it was 3.3% off on average and 12% at worst, and its changes between defects in one host were 15% off, with the right sign in all 61 that were over 3%. Ten of those stretches have only a harmonic value, which was 5% too high on average. With the same anharmonic shifts, HSE06 was about 4% off (mostly too high), PBEsol 6% (mostly too low) and RPBE 3%. Over both H and heavier atoms, 45 isotope shifts were 4.6% off. Most of the measured lines were read in abstracts, reviews and tables, and no mode in a gap of the host's bands was among them.", "known_error": "Most defects' modes in such crystals differ by under 3% between this cell and a smaller one. But among those for which the smaller was given up, as here, they differed by up to 15%, and no cell larger than this one was tried. Harder PAW files at 950 eV changed 115 defects' modes by 0.5% on average and 7% at most. Moving every atom changed three defects' by at most 0.2%. A mode near a band's edge can count as local in one cell and not in another, and one can be missed if it's weakly localised, above all in a gap, or if it lies mostly on a displaced neighbour. Under 1,000 cm⁻¹ HSE06's values, which come from its forces, are now and then rough. ", "definitions": "A local mode here lies outside the perfect crystal's phonon bands (over 1% above their top, or in a gap and 2.5% clear of them), and has at least 30% of its kinetic energy on the light atoms and their neighbours. The defect's other atoms may have modes of their own, which are given apart, and only where they were calculated and lie over 2% above the bands. The point group is that of the atoms within about 3 Å of the defect, to 0.05 Å. Modes that it makes degenerate are given as one, at their mean, since the cell's shape and its k-points can split them, and can lower the point group too. Wavenumbers are harmonic unless they're called anharmonic, and are for each element's commonest isotope. Whether a mode shows in infrared absorption or Raman scattering isn't calculated. A light atom's force constants and own wavenumbers are with every other atom held, along its three principal axes, and aren't lines of a spectrum. Its quartiles are those of the wavenumbers among which its kinetic energy along that axis is shared once all atoms move. Inside the host's bands these are rough, since they rest mostly on the perfect crystal's force constants, and are no sharp lines. A small v is a vacancy.", "notes": ["A smaller cell, of 96 sites, was tried first and given up. A light atom's bond came out 0.8% off the search's."], "structure_in_r²SCAN": {"shape": "One Y lies on a 7-fold site of Zr, with 7 O at 2.23 to 2.44 Å and 1 H at 2.38 Å. One H lies between the sites, with 1 Hf at 2.01 Å, 1 Zr at 2.06 Å, 5 O at 2.19 to 2.40 Å and 1 Y at 2.38 Å. Those two atoms are 2.38 Å apart. Of the host's other atoms, these have drawn together: Hf–O from 3.28 to 2.32 Å.", "point_group": "C1", "atoms_Å": {"H#1": "0.000 0.000 0.000", "Hf#2": "-0.142 0.308 1.979", "Zr#3": "2.000 0.253 -0.448", "O#4": "0.775 -0.994 -1.792", "O#5": "0.994 1.822 0.817", "O#6": "1.639 -0.723 1.407", "O#7": "-1.770 1.311 0.782", "Y#8": "-0.422 -2.296 -0.439", "O#9": "-1.069 -1.441 1.592"}, "largest_force_left_eV/Å": 0.004}, "electrons_in_r²SCAN": {"net_spin_μB": 0, "least_gap_within_one_spin_at_the_k_point_eV": 3.96, "energies_of_other_net_spins_above_it_unrelaxed_with_96_sites_and_one_k_point_eV": {"2 μB": 4.18}}, "top_of_the_host's_phonon_bands_in_r²SCAN": "784 cm⁻¹, from the force constants of a perfect cell of 144 sites. Those lack the long-range field of the longest longitudinal optical waves, which may lie higher, or in a gap. Without that field a gap among the optical bands can also close, and a mode in it then isn't listed.", "local_modes": [{"r²SCAN_wavenumber_cm⁻¹": 1462, "degeneracy": 1, "lies": "86% above the host's phonon bands", "shares_of_its_kinetic_energy": {"H#1": 0.98}, "moves_for_a_longest_of_1": {"H#1": "-0.10 0.43 0.90"}, "changes_of_bonds_with_those_moves": {"H#1–Hf#2": -0.96, "H#1–Zr#3": 0.24, "H#1–O#4": 0.99, "H#1–O#5": -0.65, "H#1–O#6": -0.35, "H#1–O#7": -0.63, "H#1–Y#8": 0.56, "H#1–O#9": -0.39}, "isotopes_in_r²SCAN": [{"change": "D in place of H at H#1", "wavenumber_cm⁻¹": 1047, "shift_cm⁻¹": -415.1, "ratio_of_H's_to_D's": 1.397}], "by_method_with_96_sites_and_one_k_point_cm⁻¹": {"r²SCAN": 1460, "HSE06": 1454, "PBEsol": 1405, "RPBE": 1456}, "methods'_range_as_%_of_their_mean": 3.8}, {"r²SCAN_wavenumber_cm⁻¹": 1236, "degeneracy": 1, "lies": "58% above the host's phonon bands", "shares_of_its_kinetic_energy": {"H#1": 0.96}, "moves_for_a_longest_of_1": {"H#1": "-0.99 -0.14 -0.05"}, "changes_of_bonds_with_those_moves": {"H#1–Zr#3": 0.97, "H#1–O#4": 0.25, "H#1–O#5": 0.6, "H#1–O#6": 0.72, "H#1–O#7": -0.68, "H#1–Y#8": -0.32, "H#1–O#9": -0.52}, "isotopes_in_r²SCAN": [{"change": "D in place of H at H#1", "wavenumber_cm⁻¹": 898, "shift_cm⁻¹": -338.1, "ratio_of_H's_to_D's": 1.376}], "by_method_with_96_sites_and_one_k_point_cm⁻¹": {"r²SCAN": 1254, "HSE06": 1264, "PBEsol": 1222, "RPBE": 1238}, "methods'_range_as_%_of_their_mean": 3.4}, {"r²SCAN_wavenumber_cm⁻¹": 1111, "degeneracy": 1, "lies": "42% above the host's phonon bands", "shares_of_its_kinetic_energy": {"H#1": 0.92, "O#5": 0.03, "O#6": 0.02}, "moves_for_a_longest_of_1": {"H#1": "-0.11 0.89 -0.44"}, "changes_of_bonds_with_those_moves": {"H#1–Hf#2": 0.29, "H#1–O#5": -0.56, "H#1–O#6": 0.67, "H#1–O#7": -0.45, "H#1–Y#8": 0.76, "H#1–O#9": 0.8}, "isotopes_in_r²SCAN": [{"change": "D in place of H at H#1", "wavenumber_cm⁻¹": 830, "shift_cm⁻¹": -281.3, "ratio_of_H's_to_D's": 1.339}], "by_method_with_96_sites_and_one_k_point_cm⁻¹": {"r²SCAN": 1113, "HSE06": 1112, "PBEsol": 1048, "RPBE": 1072}, "methods'_range_as_%_of_their_mean": 5.9}], "light_atoms_in_r²SCAN": [{"atom": "H#1", "neighbours_Å": {"Hf#2": 2.007, "Zr#3": 2.064, "O#4": 2.191, "O#5": 2.231, "O#6": 2.278, "O#7": 2.337, "Y#8": 2.376, "O#9": 2.398}, "principal_axes": [{"axis": "-0.10 0.43 0.90", "force_constant_eV/Å²": 7.77, "own_wavenumber_cm⁻¹": 1448, "quartiles_cm⁻¹": [1460, 1460, 1460]}, {"axis": "-0.99 -0.13 -0.05", "force_constant_eV/Å²": 5.47, "own_wavenumber_cm⁻¹": 1215, "quartiles_cm⁻¹": [1240, 1240, 1240]}, {"axis": "-0.09 0.90 -0.43", "force_constant_eV/Å²": 4.29, "own_wavenumber_cm⁻¹": 1076, "quartiles_cm⁻¹": [1110, 1110, 1110]}], "harmonic_zero_point_energy_saved_by_D_meV": 67}], "bonds_by_method_with_96_sites_and_one_k_point_Å": {"H#1–Hf#2": {"r²SCAN": 2.009, "HSE06": 2.014, "PBEsol": 2.023, "RPBE": 2.008}}, "host_crystal": {"primitive_cell_Å": ["0.0000 5.0511 0.0000", "-0.0077 0.0000 5.0781", "5.2654 0.0000 -0.0080"], "supercell_matrices": {"144 sites": [[-2, 1, -1], [1, -2, -1], [-1, -2, 1]], "96 sites": [[0, 0, 2], [1, 2, 0], [-2, 0, 1]]}}, "run_times": ["r²SCAN relaxation, force constants and local modes, in VASP, in the small cell (97 atoms): 3,261 s on 16 vCPUs (Intel Xeon).", "r²SCAN relaxation, force constants and local modes, in VASP, in the main cell (145 atoms): 8,286 s on 16 vCPUs (AMD EPYC).", "r²SCAN relaxation and displacements, in VASP, in the small cell (97 atoms): 2,771 s on 16 vCPUs (AMD EPYC).", "HSE06 relaxation and displacements, in VASP, in the small cell (97 atoms): 6,983 s on 32 vCPUs (AMD EPYC).", "PBEsol relaxation and displacements, in VASP, in the small cell (97 atoms): 1,403 s on 16 vCPUs (Intel Xeon).", "RPBE relaxation and displacements, in VASP, in the small cell (97 atoms): 1,698 s on 16 vCPUs (AMD EPYC).", "r²SCAN single point at another spin, in VASP, in the small cell (97 atoms): 674 s on 16 vCPUs (AMD EPYC)."]}